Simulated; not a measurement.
{"property": "energy of slip along a plane", "host": "CdS", "host_structure": "wurtzite", "slip": "slip by [0 0 0 1] on (1 0 -1 0)", "series": ["The slip by [0 0 0 1] on (1 0 -1 0) in wurtzite crystals", "Slip in wurtzite CdS"], "definition": "It's the generalised stacking-fault energy: the excess over the perfect crystal, for each unit of area, as the crystal above a plane slips on that below. Its highest value is the unstable fault energy, and isn't a dislocation's Peierls barrier. On the straight path the atoms and the cell relax only along the normal. Its second half mirrors its first. No atom relaxes along the vector, and the plane keeps its smallest cell, so a lower route may exist. Where the plane has unlike gaps between its layers of atoms, the curve is for one of them, which the structure shows.", "method": "r²SCAN, with plane waves and PAW, in a leaning periodic cell of 24 atoms with no vacuum, and one slip plane in its 22 Å. The learned potential PET-MAD mapped 187 shifts, up to 2.4 Å to either side of the straight path. It found no route over 4% lower, and r²SCAN's top fell by under 2% when it was shaken and freed sideways. The plane waves faded out smoothly about a cutoff of 390 eV, with Gaussian smearing of 0.05 eV, and energies are taken to zero width. It was relaxed on 7×4×1 k-points, and its energy is on 11×7×1 (generalised). The DFT code's search for lower electronic states ran on each final structure, and included magnetic ones. HSE06, PBEsol and LDA repeated the highest points as single points on r²SCAN's structures, at 300, 300 and 300 eV. The structures were scaled by 0.991 for PBEsol and 0.979 for LDA, which brings the pure host to that functional's own volume. HSE06 took the coarser mesh, and its energies add r²SCAN's change from that to the finer one. There is no spin–orbit coupling, and no vibration or temperature. Neighbours are listed out to 3.10 Å, or to 1.22 times the nearest one's distance if that is more.", "known_errors": "The energy of slip hasn't been checked against measurements. Cells half as long again moved six curves' tops by 0.3% on average. A search on a wider grid, with about four times the points, found no lower unbroken path for any of 20 curves drawn at random.", "doubts": ["Some of these results are doubtful; see the notes after them."], "geometry_r2SCAN": {"vector_in_the_printed_cells_ang": [0.0, -6.765, 0.0], "its_length_ang": 6.765, "gap_between_the_atomic_planes_ang": 2.404}, "straight_path": {"highest_energy_mJ_per_m2": {"r2SCAN": 1200, "HSE06": 1088, "PBEsol": 1155, "LDA": 1347}, "agreement": "The methods agree on the sign. They span 259, or 22% of their mean size.", "its_share_of_the_vector": 0.5, "steepest_slope_r2SCAN_GPa": 8.29, "curve_r2SCAN": {"share_of_the_vector": [0.062, 0.125, 0.188, 0.25, 0.312, 0.375, 0.438, 0.5], "energy_mJ_per_m2": [69.9, 285, 618, 925, 1150, 1188, 1195, 1200], "restoring_stress_GPa": [3.34, 6.81, 8.2, 6.34, 2.83, 0.21, 0.1, 0.0], "expansion_along_the_normal_ang": [-0.02, -0.07, -0.02, 0.22, 0.88, 2.69, 2.81, 2.78], "gap_on_the_mesh_eV": [2.05, 1.84, 1.44, 1.03, 1.07, 1.52, 1.53, 1.53], "shortest_distance_across_the_plane_ang": ["Cd–S 2.52", "Cd–S 2.53", "Cd–S 2.60", "Cd–S 2.77", "S–S 3.47", "S–S 4.95", "S–S 4.96", "S–S 4.87"]}, "at_the_highest_point_r2SCAN": {"on_the_coarser_mesh_mJ_per_m2": 1200, "nearest_inequivalent_atoms": [{"element": "Cd", "height_ang": -3.17, "neighbours_ang": "2 S at 2.433, 1 S at 2.597", "bader_charge_e": 0.92}, {"element": "S", "height_ang": -2.68, "neighbours_ang": "2 Cd at 2.527, 1 Cd at 2.597", "bader_charge_e": -0.93}, {"element": "S", "height_ang": 2.19, "neighbours_ang": "2 Cd at 2.526, 1 Cd at 2.597", "bader_charge_e": -0.93}, {"element": "Cd", "height_ang": 2.68, "neighbours_ang": "2 S at 2.433, 1 S at 2.597", "bader_charge_e": 0.92}, {"element": "Cd", "height_ang": 3.36, "neighbours_ang": "2 S at 2.526, 1 S at 2.564, 1 S at 2.651", "bader_charge_e": 0.92}, {"element": "S", "height_ang": 3.63, "neighbours_ang": "2 Cd at 2.433, 1 Cd at 2.564, 1 Cd at 2.581", "bader_charge_e": -0.9}], "cell_ang": [[4.164, 0.0, 0.0], [0.0, 6.765, 0.0], [0.0, -3.383, 24.412]], "atoms_ang": ["Cd 0.000 0.000 -0.008", "S 0.000 4.215 -0.106", "Cd 2.082 3.383 1.076", "S 2.082 0.832 1.190", "Cd 2.082 0.000 3.625", "S 2.082 4.215 3.491", "Cd 0.000 3.383 4.627", "S 0.000 0.832 4.823", "Cd 0.000 0.000 7.339", "S 0.000 4.215 7.070", "Cd 2.082 3.383 8.014", "S 2.082 0.832 8.504", "Cd 2.082 3.383 13.868", "S 2.082 0.832 13.378", "Cd 0.000 0.000 14.543", "S 0.000 4.215 14.812", "Cd 0.000 3.383 17.255", "S 0.000 0.832 17.059", "Cd 2.082 0.000 18.257", "S 2.082 -2.550 18.391", "Cd 2.082 3.383 20.806", "S 2.082 0.832 20.692", "Cd 0.000 0.000 21.890", "S 0.000 -2.550 21.988"]}}, "perfect_crystal_r2SCAN": {"space_group": "P6_3mc (186)", "unstrained_cell_to_which_the_indices_refer": {"a_ang": 4.164, "b_ang": 4.164, "c_ang": 6.765, "alpha": 90.0, "beta": 90.0, "gamma": 120.0}, "bulk_modulus_at_fixed_shape_and_sites_GPa": 60, "unstrained_gap_eV": 1.64, "atoms": [{"element": "Cd", "neighbours_ang": "3 S at 2.544, 1 S at 2.550", "bader_charge_e": 0.95}, {"element": "S", "neighbours_ang": "3 Cd at 2.544, 1 Cd at 2.550", "bader_charge_e": -0.95}]}, "notes_on_the_results": {"doubts": ["A relaxation ended before it had converged.", "On the straight path the crystal came apart at 0.38, 0.44 and 0.50 of the vector, so the energy there is that of two constrained faces, and no barrier to slip."]}, "run_times": ["r²SCAN relaxation of the perfect crystal, in the DFT code (4 atoms): 13 s on 8 vCPUs (AMD EPYC).", "a search of paths of slip on the learned potential PET-MAD (16 atoms): 48 s on 16 vCPUs (AMD EPYC).", "r²SCAN single points of the perfect crystal, in the DFT code (24 atoms): 43 s on 8 vCPUs (Intel Xeon).", "r²SCAN relaxations and single points along a slip, in the DFT code, 2 runs (24 atoms): 346 to 680 s each on 16 vCPUs (AMD EPYC, Intel Xeon 6975P-C).", "HSE06 single points on r²SCAN's structures, in the DFT code (24 atoms): 266 s on 16 vCPUs (Intel Xeon 6975P-C).", "PBEsol search for the perfect crystal's volume, in the DFT code (4 atoms): 5 s on 8 vCPUs (AMD EPYC).", "PBEsol single points on r²SCAN's structures, in the DFT code (24 atoms): 38 s on 16 vCPUs (Intel Xeon 6975P-C).", "LDA search for the perfect crystal's volume, in the DFT code (4 atoms): 4 s on 8 vCPUs (AMD EPYC).", "LDA single points on r²SCAN's structures, in the DFT code (24 atoms): 44 s on 16 vCPUs (Intel Xeon 6975P-C)."]}